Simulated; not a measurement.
{"formula": "BaSbTe2F", "space_group": "P4/nmm", "property": "orbital make-up of the electronic states", "method": {"name": "r²SCAN+rVV10, with Löwdin's projections of the states", "program": "our DFT code", "known_error": "In our tests on 61 crystals, our DFT code and VASP agreed within 0.05 eV on a centre and 1 point on a share nine times in ten, but another choice of orbitals often changes a share by 10 to 60% of itself, and typically moves a centre by 0.1 eV, or by 0.3 for an early metal's d and 0.7 for a metal's p."}, "notes": ["Our DFT code projects the states on free atoms' orbitals, made orthogonal by Löwdin's method, and our own script averages over energy, so counts and shares are approximate.", "A shell's centre is the mean energy of the middle 80% of its filled states, over all its element's atoms, and its marks are the means around their 10% and 90% points. Its count includes its share of the bonds, so a formally empty shell has one too.", "What a shell has below the lowest energy that is counted, as in the 2s bands of N, O and F, is left out, so its count can be short.", "Energies are from the valence-band top, and states are counted down to −12 eV, or −17 for Ba 5p, Sb 5s and Te 5s. A shell may have gaps between its marks, so its centre is a mean and needn't be a level. Weight in a distant band can pull a mark far out, and the centre too.", "The shares of the highest filled and the lowest empty state are means over any states that are degenerate with them. Those within 0.3 eV can differ, since a flatter band nearby can outweigh that state.", "The rest of the states lies in shells that aren't named, such as most elements' outer s, or in no orbital, as between the atoms. Most metals' empty p shells aren't projected on, so their neighbours' counts and shares take in part of that weight.", "The empty d shell of Ba is projected on for the shares, and not for the counts.", "The d shell of Ba is wide enough to take in part of the neighbours' states, so its weight in the filled states can be too high.", "These states are calculated without spin–orbit coupling, which would split Ba 5p, Sb 5p and Te 5p, and could mix or swap the make-up of the band edges.", "The remaining notes are on the crystal's structure and ground state.", "The ground state's two gaps alone don't show whether spin–orbit coupling has inverted the bands.", "Without spin–orbit coupling, a narrow gap in r²SCAN+rVV10 of a compound of Sb, Te, Hg or Tl can be too wide as well as too narrow.", "With spin–orbit coupling a gap in r²SCAN+rVV10 is usually too narrow, unless the bands are inverted, so it needn't be nearer the real one than the gap without."], "structure": {"origin_choice": 2, "cell": {"a": 4.387, "c": 15.736}, "sites": [["Ba", "2c", 0.25, 0.25, 0.0946], ["Sb", "2c", 0.25, 0.25, 0.6269], ["Te", "2c", 0.25, 0.25, 0.3991], ["Te", "2c", 0.25, 0.25, 0.8018], ["F", "2a", 0.75, 0.25, 0]], "relaxed_in": "r²SCAN+rVV10", "starting_structure": "a guess, made by putting other elements into a structure that a learned potential had relaxed, and scaling its cell"}, "values": {"filled_shells": {"Ba 5p": {"electrons_per_atom": 6.0, "centre_eV": -12.62, "lower_mark_eV": -12.9, "upper_mark_eV": -11.4}, "Sb 5s": {"electrons_per_atom": 1.9, "centre_eV": -9.05, "lower_mark_eV": -12.0, "upper_mark_eV": -3.1}, "Sb 5p": {"electrons_per_atom": 2.7, "centre_eV": -3.51, "lower_mark_eV": -8.5, "upper_mark_eV": -1.6}, "Te 5s": {"electrons_per_atom": 1.8, "centre_eV": -10.57, "lower_mark_eV": -12.2, "upper_mark_eV": -7.6}, "Te 5p": {"electrons_per_atom": 4.6, "centre_eV": -1.87, "lower_mark_eV": -4.5, "upper_mark_eV": -0.6}, "F 2p": {"electrons_per_atom": 5.7, "centre_eV": -5.22, "lower_mark_eV": -5.5, "upper_mark_eV": -4.9}}, "shares_within_0.3_eV_of_the_valence_band_top_percent": {"Te 5p": 69, "Sb 5s": 15, "Sb 5p": 10, "Ba 5d": 3, "Te 5s": 1, "the rest": 2}, "shares_within_0.3_eV_of_the_conduction_band_bottom_percent": {"Sb 5p": 61, "Te 5p": 25, "Te 5s": 5, "Ba 5d": 4, "Sb 5s": 1, "the rest": 4}, "shares_of_the_highest_filled_state_percent": {"Te 5p": 71, "Sb 5s": 23, "Sb 5p": 3, "the rest": 2}, "shares_of_the_lowest_empty_state_percent": {"Sb 5p": 55, "Te 5p": 33, "Ba 5d": 9, "the rest": 2}}, "ground_state": {"method": "r²SCAN+rVV10", "program": "our DFT code", "energy_above_hull_meV_per_atom": 39, "magnetic_order": "none"}, "notes_on_the_results": {"notes": ["The highest energy at which Ba 5p holds most of the states is −12.34 eV, with no empty range between that and the next filled states."]}, "run_times": {"this_property": ["Our DFT code, r²SCAN+rVV10 single point with density of states, 2 runs (10 atoms, 147 k-points, 676-point k-mesh for the density of states): 18 s each on 16 vCPUs (AMD EPYC).", "Of these, the runs added for the analysis of the shells (methods run: r²SCAN+rVV10) used 4.8 vCPU-minutes.", "Of these, the runs added for the analysis of the band edges (methods run: r²SCAN+rVV10) used 4.8 vCPU-minutes.", "A calculation may also rest on runs that weren't added for it."]}}